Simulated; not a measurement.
{"material": "Fm-3m ScSb(100) on P2₁/c ZrO₂(111)", "family": "metals on semiconductors and insulators", "design": {"substrate": "ZrO2", "film": "ScSb", "fit": 1}, "method": "One abrupt interface between two stoichiometric slabs in vacuum, at 0 K, with the film strained to the substrate. Indices are on the axes of each space group's standard setting. Each crystal was relaxed beforehand in r²SCAN+rVV10 in VASP. The learned potential PET-MAD ranked its faces and endings, and with D3 chose the arrangement, and but for magnetic metals and some other magnets set the film's thinning and inner displacements and each slab's far face, which DFT holds as they are. r²SCAN+rVV10 in our DFT code (PAW, 480 eV, dipole correction) relaxed up to 6 Å on each side of the interface, and the same atoms of each slab alone, for up to three pairs of endings. The values are those of the pair with the highest work of separation less the cost of its two cuts, which is the potential's less what the bare slabs gain in DFT. Band edges are those of the unstrained bulk crystals in HSE06, plus any spin–orbit shift from r²SCAN in VASP, lined up by the atoms' potentials in each slab's middle, and followed to the interface along any field there.", "check_against_measurements": {"summary": "The barriers were compared with published measurements on 249 pairs, whatever face was measured and with a pair's two barriers related by its measured gap, and were 0.45 eV off for electrons and 0.53 for holes (root mean square), with the largest misses on wide gaps. Their differences between two substrates under one metal beat predicting none, though for electrons only narrowly without the gaps of over 5 eV, but those between two metals on one substrate didn't: they were 0.44 eV off against 0.38, though 70% of those measured at 0.2 eV or more had the right sign. The works were compared with those of 62 pairs, mostly from liquid drops on ceramics or glass and then raised by 28% (the median by which the solid metals' calculated surface energies exceed their liquids' measured surface tensions), and were 0.76 J/m² too high on average, most of all on nitrides, SiC and diamond, and their differences were worse than predicting none (1.04 against 0.54 J/m²). The dipole is unchecked. Where two metals' barriers were calculated to differ by 0.65 eV or more, the measured difference was typically a third of that, so a ranking of metals is the calculation's, and may not hold in real contacts. The 25 electron barriers that were calculated at 0.6 eV or less, with 1.5 eV or more for holes, were 0.5 eV too low on average. About a fifth of the library was added after this comparison: most of its magnets, ordered alloys and semimetals, every crystal of over 24 atoms, and those with Pr, Nd or a noble gas. Eleven electron barriers with those metals, seven of them Cr's, were then 0.77 eV off, or 0.43 without Cr on BN, which was 2.2 eV too low. Three more were stopped unfinished.", "properties": {"electron barrier": {"bar": "missed, with an error in a change of substrate of 0.63 eV, against a bar of 0.40 and 1.31 for predicting no change", "least_change_taken_as_resolved": "0.65 eV"}, "hole barrier": {"bar": "missed, with an error in a change of substrate of 0.80 eV, against a bar of 0.40 and 1.71 for predicting no change", "least_change_taken_as_resolved": "0.8 eV"}}, "failed": {"a barrier's change between two metals on one substrate": "an error of 0.44 eV, against a bar of 0.40 and 0.38 for predicting no change", "work of separation": "an error in a change of 1.04 J/m², against a bar of 0.45 and 0.54 for predicting no change"}}, "known_limit": "Against measurements of liquid metals on crystals with a gap, this method's works of separation did worse than predicting no change. They are those of ideal, clean faces, and can be many times the measured ones, above all on diamond, SiC and nitrides.", "warnings": ["Nothing tests how far the two crystals would react in time, or whether this interface could be grown. Other faces, endings or oxygen contents can give very different values."], "substrate": {"formula": "ZrO2", "space_group": "P2_1/c", "lattice_lengths_A": [5.141, 5.22, 5.318], "face": "(111)", "cells_in_the_ending": 1, "outer_planes_before_relaxing": "O₂, O₂ at 0.6 Å, Zr₃ at 1.1 Å, Zr at 1.4 Å", "on_the_relaxed_bare_face": "each element's outermost atom lies at a depth of 0.0 Å for O and 0.9 Å for Zr", "hse06_gap_eV": 5.2, "r2scan_rvv10_gap_without_spin_orbit_coupling_eV": 4.13, "spin_orbit_coupling_included": true, "bare_ionisation_energy_eV": 7.91, "bare_electron_affinity_eV": 2.71}, "film": {"formula": "ScSb", "space_group": "Fm-3m", "lattice_lengths_A": [5.872, 5.872, 5.872], "face": "(100)", "cells_in_the_ending": 1, "outer_planes_before_relaxing": "ScSb, ScSb at 2.9 Å", "on_the_relaxed_bare_face": "each element's outermost atom lies at a depth of 0.0 Å for Sb and 0.3 Å for Sc", "note": "The lattice lengths are the unstrained crystal's, and the bare levels the strained film's.", "bare_work_function_eV": 4.32}, "fit": "6 cells of ScSb(100) on 2 of ZrO₂(111), with [011] along [10-1], in 99.2 Å² and 216 atoms; the film is strained by +0.1% and −4.2% in the plane and +1.0% along its normal", "values": {"electron_barrier_eV": 0.84, "hole_barrier_eV": 4.37, "work_of_separation_J_per_m2": 0.96, "shortest_distance_across_A": 2.03, "interface_dipole_eV": 0.77}, "standard_errors": {}, "definitions": {"electron_barrier_eV": "The substrate's conduction edge less the Fermi level.", "hole_barrier_eV": "The Fermi level less the substrate's valence edge.", "work_of_separation_J_per_m2": "The energy to part the interface into two relaxed slabs, with the film still strained.", "shortest_distance_across_A": "The shortest distance between an atom of the substrate and one of the film.", "interface_dipole_eV": "How far joining raises the film's levels against the substrate's, from where a common vacuum level puts them."}, "search": ["the learned potential PET-MAD, with D3's dispersion, relaxed 32 placings, and has a work of separation of 1.06 J/m² for this one", "ZrO₂ ends, before relaxing and in one cell of its face, in O₂, O₂ at 0.6 Å, Zr₃ at 1.1 Å, Zr at 1.4 Å", "ScSb ends, before relaxing and in one cell of its face, in ScSb, ScSb at 2.9 Å"], "other_endings": [], "bonding": "shortest distance across 2.03 Å (Sc–O, the film's atom first); contacts within 1.17 times their covalent radii and 0.7 Å of both atoms' shortest: Sc–O 6.0 per nm² at 2.03–2.31 Å, Sb–Zr 5.0 per nm² at 3.11–3.63 Å, Sc–Zr 1.0 per nm² at 3.75 Å", "structure": {"cell_A": [[4.211, 6.769, 0.0], [-10.443, 6.769, 0.0], [0.0, 0.0, 44.8]], "symbols": "O O O O Zr Zr Zr Zr O O O O O O O O Zr Zr Zr Zr O O O O O O O O Zr Zr Zr Zr O O O O O O O O Zr Zr Zr Zr O O O O O O O O Zr Zr Zr Zr O O O O O O O O Zr Zr Zr Zr O O O O O O O O Zr Zr Zr Zr O O O O O O O O Zr Zr Zr Zr O O O O O O O O Zr Zr Zr Zr O O O O O O O O Zr Zr Zr Zr O O O O O O O O Zr Zr Zr Zr O O O O O O O O Zr Zr Zr Zr O O O O O O O O Zr Zr Zr Zr O O O O O O O O Zr Zr Zr Zr O O O O Sc Sb Sc Sb Sc Sb Sc Sb Sc Sb Sc Sb Sc Sb Sc Sb Sc Sb Sc Sb Sc Sb Sc Sb Sc Sb Sc Sb Sc Sb Sc Sb Sc Sb Sc Sb Sc Sb Sc Sb Sc Sb Sc Sb Sc Sb Sc Sb", "substrate_atoms": 168, "positions_from_the_learned_potential_A": [[-4.32, 8.19, 7.28], [-7.26, 8.88, 7.54], [-2.03, 6.33, 7.6], [1.49, 5.47, 7.79], [3.32, 6.47, 8.23], [-7.61, 6.9, 8.29], [-5.36, 9.42, 8.48], [1.76, 3.42, 8.55], [-6.76, 11.07, 8.89], [-0.31, 3.42, 8.93], [-5.66, 7.64, 9.41], [-8.63, 8.32, 9.55], [-0.54, 5.91, 10.07], [3.84, 6.56, 10.28], [1.68, 4.11, 10.5], [-5.33, 9.89, 10.69], [-0.35, 4.11, 11.01], [-6.85, 11.35, 11.13], [-8.92, 7.32, 11.3], [-5.02, 7.77, 11.41], [-0.0, 2.0, 11.74], [-7.02, 7.74, 11.93], [-1.9, 5.33, 12.14], [2.57, 6.01, 12.4], [-7.33, 10.33, 12.86], [0.25, 4.26, 13.12], [-5.08, 8.65, 13.35], [-8.98, 7.6, 13.53], [-7.07, 8.57, 13.9], [-0.05, 2.28, 13.98], [2.12, 5.0, 14.13], [-1.3, 5.48, 14.21], [0.6, 6.45, 14.58], [-6.41, 12.17, 14.76], [1.82, 3.02, 14.99], [-1.04, 3.73, 15.25], [-0.5, 1.24, 15.7], [-6.47, 8.72, 15.96], [-1.36, 6.34, 16.19], [2.07, 5.28, 16.37], [-6.47, 13.03, 16.74], [0.55, 6.74, 16.82], [-4.6, 9.45, 16.97], [-8.03, 9.93, 17.05], [-6.12, 10.91, 17.42], [0.43, 3.08, 17.6], [-4.91, 7.48, 17.83], [-7.77, 8.18, 18.09], [0.11, 5.7, 18.54], [-2.76, 6.4, 18.8], [2.35, 4.03, 19.03], [-4.66, 9.74, 19.21], [0.37, 3.95, 19.58], [-6.17, 11.2, 19.66], [-8.21, 7.14, 19.81], [-4.31, 7.62, 19.89], [0.72, 1.83, 20.26], [-6.3, 7.54, 20.44], [-1.19, 5.16, 20.67], [3.28, 5.87, 20.93], [-6.62, 10.18, 21.41], [0.94, 4.09, 21.69], [-4.35, 8.42, 21.89], [-8.28, 7.43, 22.06], [-6.38, 8.41, 22.34], [0.65, 2.11, 22.51], [2.8, 4.85, 22.65], [-0.6, 5.32, 22.77], [1.28, 6.3, 23.16], [-5.75, 12.12, 23.24], [-7.92, 9.62, 23.51], [-0.3, 3.57, 23.86], [0.26, 1.12, 24.29], [-5.82, 8.46, 24.37], [-0.63, 6.13, 24.9], [2.69, 5.06, 24.93], [-2.67, 6.09, 25.32], [1.27, 6.66, 25.39], [-0.7, 2.5, 25.57], [-7.26, 9.72, 25.48], [-5.45, 10.71, 25.59], [1.28, 2.82, 26.33], [-4.36, 7.34, 26.26], [-6.84, 7.98, 26.68], [-1.21, 1.42, 7.28], [0.07, 8.88, 7.54], [-9.36, 6.33, 7.6], [-5.83, 5.47, 7.79], [-4.01, 6.47, 8.23], [-0.28, 6.9, 8.29], [-2.24, 2.65, 8.48], [-1.36, 10.19, 8.55], [-3.65, 4.3, 8.89], [-3.43, 10.19, 8.93], [1.67, 7.64, 9.41], [-1.3, 8.32, 9.55], [-7.87, 5.91, 10.07], [-3.48, 6.56, 10.28], [-5.65, 4.11, 10.5], [-2.21, 3.12, 10.69], [-3.47, 10.88, 11.01], [-3.73, 4.58, 11.13], [-1.59, 7.32, 11.3], [2.31, 7.77, 11.41], [-3.12, 8.77, 11.74], [0.31, 7.74, 11.93], [-5.02, 12.1, 12.14], [-4.76, 6.01, 12.4], [-4.21, 3.56, 12.86], [-2.87, 11.03, 13.12], [-1.97, 1.88, 13.35], [-1.65, 7.6, 13.53], [0.25, 8.57, 13.9], [-3.17, 9.05, 13.98], [-5.21, 5.0, 14.13], [-4.42, 12.25, 14.21], [-6.72, 6.45, 14.58], [-3.29, 5.4, 14.76], [-1.3, 9.79, 14.99], [-4.16, 10.49, 15.25], [-3.61, 8.01, 15.7], [0.85, 8.72, 15.96], [-8.69, 6.34, 16.19], [-5.26, 5.28, 16.37], [-3.35, 6.26, 16.74], [-6.78, 6.74, 16.82], [-1.49, 2.68, 16.97], [-0.7, 9.93, 17.05], [-3.0, 4.14, 17.42], [-2.69, 9.85, 17.6], [2.42, 7.48, 17.83], [-0.44, 8.18, 18.09], [-7.22, 5.7, 18.54], [-5.87, 13.17, 18.8], [-4.97, 4.03, 19.03], [-1.54, 2.97, 19.21], [-2.75, 10.72, 19.58], [-3.06, 4.43, 19.66], [-0.88, 7.14, 19.81], [-1.19, 0.85, 19.89], [-2.4, 8.6, 20.26], [1.03, 7.54, 20.44], [-4.3, 11.93, 20.67], [-4.05, 5.87, 20.93], [-3.49, 3.4, 21.44], [-2.12, 10.84, 21.64], [-1.25, 1.7, 21.91], [-0.93, 7.43, 22.1], [0.98, 8.4, 22.44], [-2.45, 8.88, 22.46], [-4.48, 4.84, 22.63], [-7.94, 5.31, 22.68], [-6.04, 6.26, 23.04], [-2.58, 5.33, 23.33], [-0.57, 9.64, 23.58], [-3.53, 10.29, 23.65], [-2.8, 7.9, 24.3], [-2.57, 1.75, 24.51], [-7.98, 6.13, 24.72], [-4.58, 5.17, 24.87], [-5.77, 12.79, 25.23], [-6.08, 6.6, 25.19], [-3.9, 9.31, 25.4], [-4.21, 3.13, 25.6], [-2.33, 4.02, 25.86], [-2.26, 10.14, 26.2], [3.24, 7.14, 26.35], [0.29, 8.2, 26.61], [-4.59, 4.47, 37.17], [-3.18, 10.67, 37.52], [-3.18, 10.67, 34.43], [-4.59, 4.46, 34.33], [-4.61, 4.46, 31.39], [-3.18, 10.67, 31.34], [-2.74, 10.45, 28.24], [-4.44, 4.6, 28.42], [-1.11, 2.21, 37.17], [0.3, 8.42, 37.52], [0.31, 8.41, 34.43], [-1.11, 2.21, 34.33], [-1.09, 2.2, 31.47], [0.31, 8.42, 31.53], [0.3, 8.37, 28.62], [-1.15, 2.38, 28.65], [-8.08, 6.72, 37.17], [3.79, 6.16, 37.52], [3.79, 6.15, 34.43], [-8.08, 6.72, 34.33], [-8.1, 6.7, 31.3], [3.78, 6.15, 31.42], [3.48, 6.47, 28.4], [-8.38, 6.2, 28.08], [-2.49, 7.85, 37.17], [-5.28, 7.29, 37.52], [-5.28, 7.28, 34.43], [-2.49, 7.85, 34.33], [-2.51, 7.86, 31.4], [-5.32, 7.28, 31.28], [-5.33, 7.57, 28.18], [-2.45, 7.69, 28.49], [0.99, 5.6, 37.17], [-1.8, 5.03, 37.52], [-1.8, 5.03, 34.43], [0.99, 5.59, 34.33], [1.02, 5.6, 31.39], [-1.79, 5.04, 31.59], [-1.76, 5.05, 28.81], [0.92, 5.51, 28.34], [-5.97, 10.11, 37.17], [1.68, 2.77, 37.52], [1.68, 2.77, 34.43], [-5.97, 10.1, 34.33], [-5.96, 10.08, 31.44], [1.7, 2.75, 31.37], [1.64, 2.73, 28.36], [-5.83, 10.45, 28.53]], "relaxed_positions_A": [[-4.32, 8.19, 7.28], [-7.26, 8.88, 7.54], [-2.03, 6.33, 7.6], [1.49, 5.47, 7.79], [3.32, 6.47, 8.23], [-7.61, 6.9, 8.29], [-5.36, 9.42, 8.48], [1.76, 3.42, 8.55], [-6.76, 11.07, 8.89], [-0.31, 3.42, 8.93], [-5.66, 7.64, 9.41], [-8.63, 8.32, 9.55], [-0.54, 5.91, 10.07], [3.84, 6.56, 10.28], [1.68, 4.11, 10.5], [-5.33, 9.89, 10.69], [-0.35, 4.11, 11.01], [-6.85, 11.35, 11.13], [-8.92, 7.32, 11.3], [-5.02, 7.77, 11.41], [-0.0, 2.0, 11.74], [-7.02, 7.74, 11.93], [-1.9, 5.33, 12.14], [2.57, 6.01, 12.4], [-7.33, 10.33, 12.86], [0.25, 4.26, 13.12], [-5.08, 8.65, 13.35], [-8.98, 7.6, 13.53], [-7.07, 8.57, 13.9], [-0.05, 2.28, 13.98], [2.12, 5.0, 14.13], [-1.3, 5.48, 14.21], [0.6, 6.45, 14.58], [-6.41, 12.17, 14.76], [1.82, 3.02, 14.99], [-1.04, 3.73, 15.25], [-0.5, 1.24, 15.7], [-6.47, 8.72, 15.96], [-1.36, 6.34, 16.19], [2.07, 5.28, 16.37], [-6.47, 13.03, 16.74], [0.55, 6.74, 16.82], [-4.6, 9.45, 16.97], [-8.03, 9.93, 17.05], [-6.12, 10.91, 17.42], [0.43, 3.08, 17.6], [-4.91, 7.48, 17.83], [-7.77, 8.18, 18.09], [0.11, 5.7, 18.54], [-2.76, 6.4, 18.8], [2.35, 4.03, 19.03], [-4.66, 9.74, 19.21], [0.37, 3.95, 19.58], [-6.17, 11.2, 19.66], [-8.21, 7.14, 19.81], [-4.31, 7.62, 19.89], [0.72, 1.83, 20.26], [-6.3, 7.54, 20.44], [-1.19, 5.16, 20.67], [3.28, 5.87, 20.93], [-6.62, 10.19, 21.38], [0.93, 4.09, 21.67], [-4.35, 8.44, 21.86], [-8.28, 7.44, 22.04], [-6.38, 8.43, 22.34], [0.64, 2.11, 22.54], [2.79, 4.85, 22.67], [-0.59, 5.31, 22.79], [1.28, 6.3, 23.14], [-5.75, 12.12, 23.23], [-7.92, 9.63, 23.5], [-0.31, 3.57, 23.86], [0.27, 1.11, 24.29], [-5.76, 8.49, 24.29], [-0.63, 6.13, 24.89], [2.69, 5.09, 24.91], [-2.67, 6.08, 25.32], [1.27, 6.66, 25.44], [-0.7, 2.48, 25.61], [-7.26, 9.71, 25.51], [-5.44, 10.72, 25.6], [1.25, 2.81, 26.33], [-4.32, 7.3, 26.21], [-6.73, 8.01, 26.49], [-1.21, 1.42, 7.28], [0.07, 8.88, 7.54], [-9.36, 6.33, 7.6], [-5.83, 5.47, 7.79], [-4.01, 6.47, 8.23], [-0.28, 6.9, 8.29], [-2.24, 2.65, 8.48], [-1.36, 10.19, 8.55], [-3.65, 4.3, 8.89], [-3.43, 10.19, 8.93], [1.67, 7.64, 9.41], [-1.3, 8.32, 9.55], [-7.87, 5.91, 10.07], [-3.48, 6.56, 10.28], [-5.65, 4.11, 10.5], [-2.21, 3.12, 10.69], [-3.47, 10.88, 11.01], [-3.73, 4.58, 11.13], [-1.59, 7.32, 11.3], [2.31, 7.77, 11.41], [-3.12, 8.77, 11.74], [0.31, 7.74, 11.93], [-5.02, 12.1, 12.14], [-4.76, 6.01, 12.4], [-4.21, 3.56, 12.86], [-2.87, 11.03, 13.12], [-1.97, 1.88, 13.35], [-1.65, 7.6, 13.53], [0.25, 8.57, 13.9], [-3.17, 9.05, 13.98], [-5.21, 5.0, 14.13], [-4.42, 12.25, 14.21], [-6.72, 6.45, 14.58], [-3.29, 5.4, 14.76], [-1.3, 9.79, 14.99], [-4.16, 10.49, 15.25], [-3.61, 8.01, 15.7], [0.85, 8.72, 15.96], [-8.69, 6.34, 16.19], [-5.26, 5.28, 16.37], [-3.35, 6.26, 16.74], [-6.78, 6.74, 16.82], [-1.49, 2.68, 16.97], [-0.7, 9.93, 17.05], [-3.0, 4.14, 17.42], [-2.69, 9.85, 17.6], [2.42, 7.48, 17.83], [-0.44, 8.18, 18.09], [-7.22, 5.7, 18.54], [-5.87, 13.17, 18.8], [-4.97, 4.03, 19.03], [-1.54, 2.97, 19.21], [-2.75, 10.72, 19.58], [-3.06, 4.43, 19.66], [-0.88, 7.14, 19.81], [-1.19, 0.85, 19.89], [-2.4, 8.6, 20.26], [1.03, 7.54, 20.44], [-4.3, 11.93, 20.67], [-4.05, 5.87, 20.93], [-3.48, 3.39, 21.41], [-2.13, 10.84, 21.62], [-1.25, 1.71, 21.9], [-0.92, 7.43, 22.07], [0.98, 8.39, 22.47], [-2.45, 8.88, 22.48], [-4.48, 4.82, 22.63], [-7.95, 5.3, 22.71], [-6.04, 6.26, 23.01], [-2.58, 5.35, 23.3], [-0.55, 9.63, 23.57], [-3.51, 10.29, 23.65], [-2.75, 7.91, 24.3], [-2.56, 1.73, 24.53], [-7.98, 6.12, 24.73], [-4.58, 5.15, 24.82], [-5.77, 12.78, 25.25], [-6.05, 6.62, 25.14], [-3.91, 9.28, 25.41], [-4.26, 3.15, 25.64], [-2.37, 4.03, 25.85], [-2.36, 10.22, 26.25], [3.26, 7.11, 26.38], [0.24, 8.22, 26.62], [-4.71, 4.49, 37.24], [-3.29, 10.69, 37.58], [-3.29, 10.69, 34.5], [-4.71, 4.48, 34.4], [-4.73, 4.49, 31.46], [-3.29, 10.68, 31.4], [-3.02, 10.63, 28.28], [-4.57, 4.57, 28.44], [-1.23, 2.23, 37.24], [0.19, 8.44, 37.58], [0.19, 8.43, 34.5], [-1.23, 2.23, 34.4], [-1.2, 2.22, 31.53], [0.2, 8.44, 31.58], [0.2, 8.37, 28.64], [-1.25, 2.37, 28.66], [-8.19, 6.74, 37.24], [3.67, 6.18, 37.58], [3.67, 6.17, 34.5], [-8.19, 6.74, 34.4], [-8.19, 6.73, 31.41], [3.67, 6.18, 31.5], [3.54, 6.38, 28.49], [-8.31, 6.58, 28.43], [-2.6, 7.87, 37.24], [-5.39, 7.31, 37.58], [-5.39, 7.3, 34.5], [-2.6, 7.87, 34.4], [-2.61, 7.88, 31.48], [-5.4, 7.3, 31.39], [-5.49, 7.52, 28.19], [-2.56, 7.77, 28.53], [0.88, 5.62, 37.24], [-1.91, 5.05, 37.58], [-1.91, 5.05, 34.5], [0.88, 5.61, 34.4], [0.91, 5.62, 31.46], [-1.9, 5.05, 31.63], [-1.87, 5.08, 28.84], [0.85, 5.56, 28.38], [-6.08, 10.13, 37.24], [1.57, 2.8, 37.58], [1.57, 2.79, 34.5], [-6.08, 10.13, 34.4], [-6.09, 10.11, 31.47], [1.58, 2.79, 31.49], [1.56, 2.75, 28.42], [-6.08, 10.33, 28.53]], "largest_force_eV_per_A": 0.058}, "run_times": ["structure search with the learned potential PET-MAD and D3 (216 atoms): 350 s on 16 vCPUs (AMD EPYC).", "r²SCAN+rVV10 potentials and edges of a bulk crystal in our DFT code (12 atoms): 6 s on 16 vCPUs (AMD EPYC).", "HSE06 band edges of a bulk crystal in our DFT code (12 atoms): 7 s on 16 vCPUs (AMD EPYC).", "r²SCAN+rVV10 relaxation of a slab in our DFT code, 3 runs (48 to 216 atoms): 47 to 1,086 s each on 16 vCPUs (Intel Xeon).", "r²SCAN+rVV10 single point of a slab in our DFT code (216 atoms): 235 s on 60 vCPUs (AMD EPYC).", "r²SCAN+rVV10 single point of a slab in our DFT code, 2 runs (48 to 168 atoms): 29 to 452 s each on 16 vCPUs (Intel Xeon)."]}